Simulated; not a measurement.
{"formula": "Zr4CuSi4", "space_group": "C2/m", "property": "plasma frequency and Fermi velocity", "method": {"name": "r²SCAN", "program": "The DFT code and BoltzTraP2 26.3.1", "known_error": "In our tests on 28 metals, its plasma frequencies missed the measured ones by 13% in the median and were mostly too high, most of all in the magnets Fe and FeSn, at 1.7 and 2.6 times the measured."}, "notes": ["BoltzTraP2 interpolated the bands from 907 irreducible k-points. The sums over the Fermi surface are at 300 K, without spin–orbit coupling. The plasma frequency is Drude's, unscreened. All electrons are taken to have one mean free path λ, which isn't calculated. Correlations that make electrons heavier are left out."], "structure": {"cell": {"a": 9.83, "b": 3.783, "c": 8.698, "beta": 109.44}, "sites": [["Zr", "4i", 0.1085, 0, 0.3802], ["Zr", "4i", 0.2442, 0, 0.8424], ["Cu", "2a", 0, 0, 0], ["Si", "4i", 0.3876, 0, 0.386], ["Si", "4i", 0.4639, 0, 0.1482]], "relaxed_in": "r²SCAN", "starting_structure": "a guess, made by putting other elements into another crystal's structure, and relaxing or resizing it with learned potentials"}, "values": {"plasma_frequency_eV": 3.15, "rms_fermi_velocity_1e5_m_per_s": 4.28, "resistivity_times_mean_free_path_1e-16_ohm_m2": 22.2, "lowest_plasma_frequency_eV": 3.05, "highest_plasma_frequency_eV": 3.34, "resistivity_times_mean_free_path_along_best_axis_1e-16_ohm_m2": 19.6, "resistivity_times_mean_free_path_along_worst_axis_1e-16_ohm_m2": 24.1}, "ground_state": {"method": "r²SCAN", "program": "dft", "energy_above_hull_meV_per_atom": 0, "magnetic_order": "none"}, "notes_on_the_results": {"notes": ["The plasma frequency is 3.34 eV along a, 3.06 along b and 3.05 normal to the ab plane, with a root mean square of 3.15. On their own k-mesh, these sums have 0.35 states per eV and atom at the Fermi level.", "The resistivity times λ is 19.6 × 10⁻¹⁶ Ω m² at 8° from a, 23.4 along b and 24.1 at 8° from the normal to the ab plane, with a harmonic mean of 22.2."]}, "run_times": {"this_property": ["r²SCAN single point with band energies, 5 runs (9 atoms, 288 k-points): from 10 s (bands at 134 k-points) to 19 s (bands at 907 k-points) on 16 vCPUs (AMD EPYC), summing to 66 s.", "BoltzTraP2, band interpolation and Boltzmann transport, 3 runs (9 atoms): from 4 s (4 bands, 134 irreducible k-points) to 5 s (5 bands, 907 irreducible k-points) on 4 vCPUs (Intel Xeon), summing to 14 s.", "Together these used 19 vCPU-minutes."]}}